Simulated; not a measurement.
{"formula": "LaMnB4", "space_group": "Pbam", "property": "orbital make-up of the electronic states", "method": {"name": "r²SCAN, with Löwdin's projections of the states", "program": "our DFT code", "known_error": "In our tests on 61 crystals, our DFT code and VASP agreed within 0.05 eV on a centre and 1 point on a share nine times in ten, but another choice of orbitals often changes a share by 10 to 60% of itself, and typically moves a centre by 0.1 eV, or by 0.3 for an early metal's d and 0.7 for a metal's p."}, "notes": ["Our DFT code projects the states on free atoms' orbitals, made orthogonal by Löwdin's method, and our own script averages over energy, so counts and shares are approximate.", "A shell's centre is the mean energy of the middle 80% of its filled states, over all its element's atoms, and its marks are the means around their 10% and 90% points. Its count includes its share of the bonds, so a formally empty shell has one too.", "Energies are from the Fermi level, and states are counted down to −12 eV, or −17 for La 5d and B 2p. A shell may have gaps between its marks, so its centre is a mean and needn't be a level. Weight in a distant band can pull a mark far out, and the centre too.", "Densities of states are of both spins, and are converged to about 5%, except beside narrow peaks and in dips. Those at the Fermi level are averaged over about 0.1 eV, so beside a steep edge they take in its tail.", "The rest of the states lies in shells that aren't named, such as most elements' outer s, or in no orbital, as between the atoms. Most metals' empty p shells aren't projected on, so their neighbours' counts and shares take in part of that weight.", "The d shell of La is wide enough to take in part of the neighbours' states, so its weight in the filled states and at the Fermi level can be too high.", "The f shell of La is empty in the free atom, so its count is mixed in from other states, and its weight in the filled states and at the Fermi level depends much on the projection.", "The remaining notes are on the crystal's structure and ground state.", "r²SCAN can give a metal moments that are too large, or that the real one lacks, and can choose the wrong order."], "caution": "The crystal's structure or ground state is in some doubt; see the notes after the results.", "values": {"filled_shells": {"La 5d": {"electrons_per_atom": 2.1, "centre_eV": -3.85, "lower_mark_eV": -9.4, "upper_mark_eV": -0.8}, "La 4f": {"electrons_per_atom": 0.2, "centre_eV": -2.39, "lower_mark_eV": -6.3, "upper_mark_eV": -0.4}, "Mn 3d": {"electrons_per_atom": 5.6, "centre_eV": -2.59, "lower_mark_eV": -5.0, "upper_mark_eV": -0.7}, "B 2p": {"electrons_per_atom": 2.5, "centre_eV": -4.01, "lower_mark_eV": -10.2, "upper_mark_eV": -1.4}}, "states_at_the_fermi_level_per_eV_per_atom": 0.24, "mean_states_per_eV_per_atom_in_ranges_from_the_fermi_level": {"−1.5 to 0 eV": 0.31, "−0.3 to 0 eV": 0.29, "0 to 0.3 eV": 0.23, "0 to 1.5 eV": 0.3}, "shares_at_the_fermi_level_percent": {"Mn 3d": 44, "B 2p": 27, "La 5d": 19, "La 4f": 4, "the rest": 5}, "states_at_the_fermi_level_per_eV_per_atom_of_its_element": {"La 5d": 0.28, "La 4f": 0.058, "Mn 3d": 0.65, "B 2p": 0.1}}, "structure": {"cell": {"a": 6.136, "b": 11.931, "c": 3.61}, "sites": [["La", "4g", 0.1246, 0.152, 0], ["Mn", "4g", 0.1307, 0.4153, 0], ["B", "4h", 0.0196, 0.685, 0.5], ["B", "4h", 0.1103, 0.5448, 0.5], ["B", "4h", 0.1443, 0.9667, 0.5], ["B", "4h", 0.224, 0.8194, 0.5]], "relaxed_in": "r²SCAN", "starting_structure": "a guess, made by putting other elements into another crystal's structure, and relaxing or resizing it with learned potentials"}, "ground_state": {"method": "r²SCAN", "program": "our DFT code", "energy_above_hull_meV_per_atom": 97, "magnetic_order": "antiferromagnetic"}, "notes_on_the_results": {"notes": ["Within 1.5 eV of the Fermi level the density of states, per eV and atom and averaged over about 0.1 eV, is highest (0.47) at the lower end of that range. Within 1.5 eV of the Fermi level it is lowest (0.21) at +0.10 eV.", "The remaining notes are on the crystal's structure and ground state.", "In its magnetic order, a distortion strains the crystal by up to 0.3% and shifts atoms by up to 0.02 Å, which is averaged out in the structure that is given."]}, "run_times": {"this_property": ["Our DFT code, r²SCAN single point with density of states (48 atoms, 120 k-points, 648-point k-mesh for the density of states, spin-polarised): 14 min on 16 vCPUs (Intel Xeon)."]}}